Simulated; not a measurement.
{"material": "I4/mcm Mo₅Si₃(110) on F-43m CdS(110)", "family": "metals on semiconductors and insulators", "design": {"substrate": "CdS F-43m", "film": "Mo5Si3", "fit": 1}, "method": "One abrupt interface between two stoichiometric slabs in vacuum, at 0 K, with the film strained to the substrate. Indices are on the axes of each space group's standard setting. Each crystal was relaxed beforehand in r²SCAN+rVV10 in VASP. The learned potential PET-MAD ranked its faces and endings, and with D3 chose the arrangement, and but for magnetic metals and some other magnets set the film's thinning and inner displacements and each slab's far face, which DFT holds as they are. r²SCAN+rVV10 in our DFT code (PAW, 480 eV, dipole correction) relaxed up to 6 Å on each side of the interface, and the same atoms of each slab alone, for up to three pairs of endings. The values are those of the pair with the highest work of separation less the cost of its two cuts, which is the potential's less what the bare slabs gain in DFT. Band edges are those of the unstrained bulk crystals in HSE06, plus any spin–orbit shift from r²SCAN in VASP, lined up by the atoms' potentials in each slab's middle, and followed to the interface along any field there.", "check_against_measurements": {"summary": "The barriers were compared with published measurements on 249 pairs, whatever face was measured and with a pair's two barriers related by its measured gap, and were 0.45 eV off for electrons and 0.53 for holes (root mean square), with the largest misses on wide gaps. Their differences between two substrates under one metal beat predicting none, though for electrons only narrowly without the gaps of over 5 eV, but those between two metals on one substrate didn't: they were 0.44 eV off against 0.38, though 70% of those measured at 0.2 eV or more had the right sign. The works were compared with those of 62 pairs, mostly from liquid drops on ceramics or glass and then raised by 28% (the median by which the solid metals' calculated surface energies exceed their liquids' measured surface tensions), and were 0.76 J/m² too high on average, most of all on nitrides, SiC and diamond, and their differences were worse than predicting none (1.04 against 0.54 J/m²). The dipole is unchecked. Where two metals' barriers were calculated to differ by 0.65 eV or more, the measured difference was typically a third of that, so a ranking of metals is the calculation's, and may not hold in real contacts. The 25 electron barriers that were calculated at 0.6 eV or less, with 1.5 eV or more for holes, were 0.5 eV too low on average. About a fifth of the library was added after this comparison: most of its magnets, ordered alloys and semimetals, every crystal of over 24 atoms, and those with Pr, Nd or a noble gas. Eleven electron barriers with those metals, seven of them Cr's, were then 0.77 eV off, or 0.43 without Cr on BN, which was 2.2 eV too low. Three more were stopped unfinished.", "properties": {"electron barrier": {"bar": "missed, with an error in a change of substrate of 0.63 eV, against a bar of 0.40 and 1.31 for predicting no change", "least_change_taken_as_resolved": "0.65 eV"}, "hole barrier": {"bar": "missed, with an error in a change of substrate of 0.80 eV, against a bar of 0.40 and 1.71 for predicting no change", "least_change_taken_as_resolved": "0.8 eV"}}, "failed": {"a barrier's change between two metals on one substrate": "an error of 0.44 eV, against a bar of 0.40 and 0.38 for predicting no change", "work of separation": "an error in a change of 1.04 J/m², against a bar of 0.45 and 0.54 for predicting no change"}}, "known_limit": "Against measurements of liquid metals on crystals with a gap, this method's works of separation did worse than predicting no change. They are those of ideal, clean faces, and can be many times the measured ones, above all on diamond, SiC and nitrides. Our DFT code often warns that a k-mesh, which is shifted off Γ, lacks the crystal's symmetry. For 107 bulk crystals with that warning, the HSE06 gaps were within 0.1 eV of VASP's. Its effect on the slabs is untested.", "warnings": ["Nothing tests how far the two crystals would react in time, or whether this interface could be grown. Other faces, endings or oxygen contents can give very different values."], "caution": "Some of these results are doubtful; see the notes after them.", "substrate": {"formula": "CdS", "space_group": "F-43m", "lattice_lengths_A": [5.862, 5.862, 5.862], "face": "(110)", "cells_in_the_ending": 1, "outer_planes_before_relaxing": "CdS, CdS at 2.1 Å", "on_the_relaxed_bare_face": "each element's outermost atom lies at a depth of 0.0 Å for S and 0.7 Å for Cd", "hse06_gap_eV": 2.11, "r2scan_rvv10_gap_without_spin_orbit_coupling_eV": 1.5, "spin_orbit_coupling_included": true, "bare_ionisation_energy_eV": 6.69, "bare_electron_affinity_eV": 4.58}, "film": {"formula": "Mo5Si3", "space_group": "I4/mcm", "lattice_lengths_A": [9.634, 9.634, 4.892], "face": "(110)", "cells_in_the_ending": 1, "outer_planes_before_relaxing": "Mo₂Si, Mo₂ at 1.0 Å, Mo₂Si₂ at 2.4 Å", "on_the_relaxed_bare_face": "each element's outermost atom lies at a depth of 0.0 Å for Si and 0.2 Å for Mo", "note": "The lattice lengths are the unstrained crystal's, and the bare levels the strained film's.", "bare_work_function_eV": 4.66}, "fit": "3 cells of Mo₅Si₃(110) on 4 of CdS(110), with [1-11] along [1-1-2], in 97.2 Å² and 184 atoms; the film is strained by −0.6% and −2.2% in the plane and +1.1% along its normal", "values": {"electron_barrier_eV": 0.21, "hole_barrier_eV": 1.9, "work_of_separation_J_per_m2": 2.01, "shortest_distance_across_A": 2.22, "interface_dipole_eV": -0.13}, "standard_errors": {"electron_barrier_eV": 0.2, "hole_barrier_eV": 0.2, "interface_dipole_eV": 0.2}, "definitions": {"electron_barrier_eV": "The substrate's conduction edge less the Fermi level.", "hole_barrier_eV": "The Fermi level less the substrate's valence edge.", "work_of_separation_J_per_m2": "The energy to part the interface into two relaxed slabs, with the film still strained.", "shortest_distance_across_A": "The shortest distance between an atom of the substrate and one of the film.", "interface_dipole_eV": "How far joining raises the film's levels against the substrate's, from where a common vacuum level puts them.", "standard_errors": "Rough allowances for tied endings, a field in a slab, charge in r²SCAN's bands or a semimetal's gap on the k-mesh. They aren't statistical, and leave out the method's own error."}, "search": ["the learned potential PET-MAD, with D3's dispersion, relaxed 30 placings of 3 pairs of endings, and has a work of separation of 2.12 J/m² for this one", "CdS ends, before relaxing and in one cell of its face, in CdS, CdS at 2.1 Å", "Mo₅Si₃ ends, before relaxing and in one cell of its face, in Mo₂Si, Mo₂ at 1.0 Å, Mo₂Si₂ at 2.4 Å"], "other_endings": ["in the same DFT with Mo₅Si₃ ending in Si, Mo₂Si at 1.0 Å, Mo₂ at 2.0 Å (the cut goes through a plane of Si₂, and leaves it partly filled, with Si), which ranks 0.72 J/m² behind: electron barrier −0.03 eV, hole barrier 2.14 eV, dipole +0.38 eV and work of separation 1.38 J/m², with a bare work function of 4.93 eV for Mo₅Si₃ and Si–S nearest across (its joined cell's furthest atom, of Cd, moved 1.49 Å; less sure, for charge in r²SCAN's own bands, a negative barrier, a rearranged joined cell and the start of a reaction or of mixing)", "in the same DFT with Mo₅Si₃ ending in Si₂, Mo₂Si at 1.0 Å, Mo₂ at 2.0 Å, which ranks 1.12 J/m² behind: electron barrier 0.16 eV, hole barrier 1.95 eV, dipole +0.11 eV and work of separation 0.89 J/m², with a bare work function of 4.85 eV for Mo₅Si₃ and Si–S nearest across (its joined cell's furthest atom, of Cd, moved 1.33 Å; less sure, for charge in r²SCAN's own bands and a rearranged joined cell)"], "bonding": "shortest distance across 2.22 Å (Si–S, the film's atom first); contacts within 1.17 times their covalent radii and 0.7 Å of both atoms' shortest: Si–S 1.0 per nm² at 2.22 Å, Mo–S 12.3 per nm² at 2.43–2.59 Å, Mo–Cd 8.2 per nm² at 2.71–3.27 Å, Si–Cd 1.0 per nm² at 2.79 Å", "structure": {"cell_A": [[4.145, 5.862, 0.0], [-12.435, 5.862, 0.0], [0.0, 0.0, 50.4]], "symbols": "Cd S Cd S Cd S Cd S Cd S Cd S Cd S Cd S Cd S Cd S Cd S Cd S Cd S Cd S Cd S Cd S Cd S Cd S Cd S Cd S Cd S Cd S Cd S Cd S Cd S Cd S Cd S Cd S Cd S Cd S Cd S Cd S Cd S Cd S Cd S Cd S Cd S Cd S Cd S Cd S Cd S Cd S Cd S Cd S Si Si Mo Mo Si Mo Mo Mo Mo Si Si Mo Mo Si Mo Mo Si Si Mo Mo Si Mo Mo Mo Mo Si Si Mo Mo Si Mo Mo Si Si Mo Mo Si Mo Mo Mo Mo Si Si Mo Mo Si Mo Mo Si Si Mo Mo Si Mo Mo Mo Mo Si Si Mo Mo Si Mo Mo Si Si Mo Mo Si Mo Mo Mo Mo Si Si Mo Mo Si Mo Mo Si Si Mo Mo Si Mo Mo Mo Mo Si Si Mo Mo Si Mo Mo", "substrate_atoms": 88, "positions_from_the_learned_potential_A": [[-8.28, 6.3, 8.17], [-6.21, 7.45, 7.52], [-6.21, 8.83, 9.61], [-8.28, 10.28, 9.78], [-8.29, 5.91, 11.85], [-6.21, 7.37, 11.75], [-6.22, 8.79, 13.86], [-8.29, 10.26, 13.86], [-8.29, 5.86, 15.93], [-6.22, 7.33, 15.93], [-6.22, 8.79, 18.0], [-8.29, 10.26, 18.0], [-8.29, 5.86, 20.08], [-6.22, 7.33, 20.08], [-6.22, 8.79, 22.15], [-8.29, 10.26, 22.15], [-8.31, 5.9, 24.17], [-6.2, 7.29, 24.15], [-6.05, 8.67, 26.24], [-8.29, 9.83, 25.89], [-8.89, 5.48, 28.65], [-5.5, 7.2, 28.23], [-4.14, 6.3, 8.17], [-2.06, 7.45, 7.52], [-6.21, 2.96, 9.61], [-8.28, 4.42, 9.78], [-4.14, 5.91, 11.85], [-2.07, 7.37, 11.75], [-2.07, 8.79, 13.86], [-8.29, 4.4, 13.86], [-4.15, 5.86, 15.93], [-2.07, 7.33, 15.93], [-2.07, 8.79, 18.0], [-8.29, 4.4, 18.0], [-4.15, 5.86, 20.08], [-2.07, 7.33, 20.08], [-2.07, 8.79, 22.15], [-8.29, 4.4, 22.15], [-4.06, 6.01, 24.06], [-2.03, 7.5, 24.41], [-6.21, 3.24, 26.49], [-8.35, 4.57, 26.36], [-3.01, 5.76, 28.05], [-2.29, 8.46, 29.2], [0.01, 0.44, 8.17], [-10.36, 7.45, 7.52], [2.08, 2.96, 9.61], [0.01, 4.42, 9.78], [0.0, 0.05, 11.85], [-10.36, 7.37, 11.75], [2.07, 2.93, 13.86], [-0.0, 4.4, 13.86], [0.0, 0.0, 15.93], [-10.36, 7.33, 15.93], [2.07, 2.93, 18.0], [-0.0, 4.4, 18.0], [0.0, 0.0, 20.08], [-10.36, 7.33, 20.08], [2.07, 2.93, 22.15], [-0.0, 4.4, 22.15], [-8.27, 11.71, 24.16], [-10.41, 7.32, 24.31], [1.97, 2.78, 26.48], [0.11, 4.47, 26.26], [-8.06, 11.18, 27.86], [-10.56, 8.43, 29.24], [0.01, 6.3, 8.17], [-2.06, 1.59, 7.52], [-2.07, 2.96, 9.61], [-4.14, 4.42, 9.78], [0.0, 5.91, 11.85], [-2.07, 1.51, 11.75], [-2.07, 2.93, 13.86], [-4.15, 4.4, 13.86], [-0.0, 5.86, 15.93], [-2.07, 1.47, 15.93], [-2.07, 2.93, 18.0], [-4.15, 4.4, 18.0], [-0.0, 5.86, 20.08], [-2.07, 1.47, 20.08], [-2.07, 2.93, 22.15], [-4.15, 4.4, 22.15], [-0.04, 5.94, 24.16], [-2.04, 1.42, 24.2], [-2.01, 3.12, 25.96], [-4.08, 4.54, 26.11], [0.17, 5.24, 28.66], [-2.49, 2.61, 28.48], [-7.82, 4.48, 42.88], [-2.29, 8.39, 42.88], [-3.27, 6.23, 41.82], [-5.45, 4.69, 41.82], [-5.75, 7.41, 41.85], [-7.68, 6.05, 40.84], [-3.82, 8.78, 40.84], [-5.06, 6.44, 39.43], [-3.68, 4.48, 39.44], [-2.5, 6.78, 39.44], [-6.24, 4.14, 39.44], [-3.8, 8.79, 38.06], [-7.71, 6.03, 38.06], [-5.75, 7.41, 37.15], [-5.47, 4.68, 37.03], [-3.28, 6.24, 37.03], [-2.3, 8.39, 36.01], [-7.83, 4.48, 36.01], [-4.66, 8.19, 35.01], [-6.84, 6.64, 35.01], [-4.37, 5.47, 34.9], [-6.32, 4.09, 33.97], [-2.43, 6.83, 33.95], [-3.7, 4.45, 32.62], [-5.04, 6.44, 32.59], [-3.85, 8.73, 32.62], [-7.61, 6.1, 32.63], [-2.42, 6.8, 31.13], [-6.37, 4.16, 31.16], [-4.38, 5.35, 30.34], [-6.75, 6.73, 30.29], [-4.61, 8.3, 30.23], [-10.58, 8.39, 42.88], [-9.2, 6.44, 42.88], [-6.03, 10.14, 41.82], [-8.22, 8.59, 41.82], [-8.51, 11.32, 41.85], [1.99, 4.1, 40.84], [-10.73, 6.82, 40.84], [-7.83, 10.35, 39.43], [-6.44, 8.39, 39.44], [-9.4, 4.83, 39.44], [-9.0, 8.04, 39.44], [-10.71, 6.84, 38.06], [1.97, 4.08, 38.06], [-8.52, 11.32, 37.15], [-8.23, 8.59, 37.03], [-6.04, 10.14, 37.03], [-9.21, 6.44, 36.01], [-10.59, 8.39, 36.01], [-11.57, 6.23, 35.0], [2.83, 4.69, 35.01], [-7.14, 9.36, 34.91], [-9.08, 7.99, 33.94], [-9.33, 4.89, 33.97], [-6.43, 8.4, 32.6], [-7.83, 10.33, 32.61], [-10.77, 6.8, 32.59], [2.06, 4.12, 32.6], [-9.34, 4.84, 31.29], [-8.99, 7.9, 31.08], [-7.14, 9.43, 30.24], [2.82, 4.7, 30.3], [-11.57, 6.28, 30.26], [-0.91, 6.44, 42.88], [0.47, 4.48, 42.88], [-0.51, 2.32, 41.82], [1.45, 6.64, 41.82], [-2.98, 3.5, 41.85], [-0.77, 8.01, 40.84], [-1.06, 4.87, 40.84], [-2.3, 2.53, 39.43], [-0.92, 0.57, 39.44], [0.27, 2.87, 39.44], [0.67, 6.09, 39.44], [-1.04, 4.89, 38.06], [-0.8, 7.99, 38.06], [-2.99, 3.51, 37.15], [1.44, 6.64, 37.03], [-0.51, 2.33, 37.03], [0.46, 4.48, 36.01], [-0.92, 6.44, 36.01], [-1.89, 4.27, 35.0], [-4.08, 2.73, 35.01], [-1.61, 1.57, 34.89], [0.59, 6.04, 33.97], [0.35, 2.94, 33.94], [-0.89, 0.59, 32.62], [-2.29, 2.5, 32.55], [-1.13, 4.84, 32.61], [-0.76, 8.04, 32.62], [0.28, 2.98, 31.14], [0.63, 6.09, 31.26], [-1.54, 1.44, 30.14], [-4.16, 2.66, 30.28], [-1.97, 4.23, 30.29]], "relaxed_positions_A": [[-8.28, 6.3, 8.17], [-6.21, 7.45, 7.52], [-6.21, 8.83, 9.61], [-8.28, 10.28, 9.78], [-8.29, 5.91, 11.85], [-6.21, 7.37, 11.75], [-6.22, 8.79, 13.86], [-8.29, 10.26, 13.86], [-8.29, 5.86, 15.93], [-6.22, 7.33, 15.93], [-6.22, 8.79, 18.0], [-8.29, 10.26, 18.0], [-8.29, 5.86, 20.08], [-6.22, 7.33, 20.08], [-6.22, 8.79, 22.15], [-8.29, 10.26, 22.15], [-8.31, 5.88, 24.21], [-6.22, 7.31, 24.17], [-6.18, 8.77, 26.24], [-8.51, 9.74, 26.08], [-8.88, 5.62, 28.61], [-5.5, 7.31, 28.24], [-4.14, 6.3, 8.17], [-2.06, 7.45, 7.52], [-6.21, 2.96, 9.61], [-8.28, 4.42, 9.78], [-4.14, 5.91, 11.85], [-2.07, 7.37, 11.75], [-2.07, 8.79, 13.86], [-8.29, 4.4, 13.86], [-4.15, 5.86, 15.93], [-2.07, 7.33, 15.93], [-2.07, 8.79, 18.0], [-8.29, 4.4, 18.0], [-4.15, 5.86, 20.08], [-2.07, 7.33, 20.08], [-2.07, 8.79, 22.15], [-8.29, 4.4, 22.15], [-4.11, 5.96, 24.13], [-2.03, 7.41, 24.36], [-6.26, 3.07, 26.47], [-8.35, 4.52, 26.35], [-2.95, 5.85, 27.95], [-2.26, 8.51, 29.22], [0.01, 0.44, 8.17], [-10.36, 7.45, 7.52], [2.08, 2.96, 9.61], [0.01, 4.42, 9.78], [0.0, 0.05, 11.85], [-10.36, 7.37, 11.75], [2.07, 2.93, 13.86], [0.0, 4.4, 13.86], [0.0, 0.0, 15.93], [-10.36, 7.33, 15.93], [2.07, 2.93, 18.0], [0.0, 4.4, 18.0], [0.0, 0.0, 20.08], [-10.36, 7.33, 20.08], [2.07, 2.93, 22.15], [0.0, 4.4, 22.15], [-8.3, 11.54, 24.29], [-10.45, 7.22, 24.17], [1.81, 2.22, 26.6], [0.19, 4.3, 26.27], [-7.99, 11.42, 27.79], [-10.53, 8.6, 29.34], [0.01, 6.3, 8.17], [-2.06, 1.59, 7.52], [-2.07, 2.96, 9.61], [-4.14, 4.42, 9.78], [0.0, 5.91, 11.85], [-2.07, 1.51, 11.75], [-2.07, 2.93, 13.86], [-4.15, 4.4, 13.86], [0.0, 5.86, 15.93], [-2.07, 1.47, 15.93], [-2.07, 2.93, 18.0], [-4.15, 4.4, 18.0], [0.0, 5.86, 20.08], [-2.07, 1.47, 20.08], [-2.07, 2.93, 22.15], [-4.15, 4.4, 22.15], [-0.0, 5.85, 24.25], [-2.03, 1.38, 24.19], [-2.0, 3.11, 25.95], [-4.13, 4.44, 26.12], [0.18, 5.23, 28.65], [-2.51, 2.7, 28.53], [-7.81, 4.6, 42.91], [-2.28, 8.51, 42.92], [-3.26, 6.35, 41.85], [-5.44, 4.8, 41.85], [-5.73, 7.53, 41.89], [-7.67, 6.17, 40.87], [-3.81, 8.89, 40.87], [-5.05, 6.56, 39.47], [-3.67, 4.6, 39.47], [-2.48, 6.9, 39.48], [-6.23, 4.25, 39.48], [-3.79, 8.91, 38.1], [-7.69, 6.15, 38.09], [-5.74, 7.53, 37.18], [-5.46, 4.8, 37.06], [-3.26, 6.35, 37.06], [-2.29, 8.51, 36.04], [-7.81, 4.6, 36.05], [-4.65, 8.32, 35.04], [-6.82, 6.75, 35.04], [-4.36, 5.58, 34.92], [-6.33, 4.21, 33.96], [-2.42, 6.96, 33.96], [-3.7, 4.57, 32.62], [-5.04, 6.56, 32.61], [-3.87, 8.84, 32.64], [-7.6, 6.23, 32.65], [-2.41, 6.93, 31.2], [-6.41, 4.29, 31.14], [-4.36, 5.5, 30.33], [-6.75, 6.81, 30.3], [-4.59, 8.39, 30.25], [-10.57, 8.51, 42.91], [-9.19, 6.55, 42.92], [-6.02, 10.26, 41.85], [-8.21, 8.71, 41.85], [-8.5, 11.44, 41.89], [2.01, 4.22, 40.87], [-10.72, 6.94, 40.87], [-7.81, 10.46, 39.47], [-6.43, 8.51, 39.47], [-9.39, 4.95, 39.48], [-8.99, 8.16, 39.48], [-10.7, 6.96, 38.1], [1.98, 4.2, 38.09], [-8.5, 11.44, 37.18], [-8.22, 8.71, 37.06], [-6.03, 10.26, 37.06], [-9.2, 6.56, 36.04], [-10.58, 8.51, 36.05], [-11.56, 6.37, 35.04], [2.84, 4.79, 35.03], [-7.13, 9.48, 34.92], [-9.09, 8.1, 33.96], [-9.31, 5.0, 33.97], [-6.45, 8.51, 32.61], [-7.8, 10.45, 32.61], [-10.77, 6.9, 32.63], [2.08, 4.26, 32.62], [-9.3, 4.96, 31.29], [-9.01, 8.08, 31.16], [-7.11, 9.56, 30.24], [2.9, 4.8, 30.34], [-11.56, 6.42, 30.3], [-0.9, 6.56, 42.91], [0.48, 4.6, 42.92], [-0.5, 2.44, 41.85], [1.47, 6.76, 41.85], [-2.97, 3.62, 41.89], [-0.76, 8.12, 40.87], [-1.05, 4.99, 40.87], [-2.29, 2.65, 39.47], [-0.9, 0.69, 39.47], [0.28, 2.99, 39.48], [0.68, 6.21, 39.48], [-1.03, 5.0, 38.1], [-0.78, 8.11, 38.09], [-2.98, 3.62, 37.18], [1.45, 6.76, 37.06], [-0.5, 2.45, 37.06], [0.48, 4.6, 36.04], [-0.91, 6.56, 36.05], [-1.88, 4.41, 35.02], [-4.06, 2.84, 35.04], [-1.6, 1.69, 34.92], [0.6, 6.16, 33.96], [0.37, 3.06, 33.95], [-0.9, 0.71, 32.64], [-2.27, 2.62, 32.56], [-1.15, 4.94, 32.62], [-0.74, 8.18, 32.66], [0.31, 3.06, 31.22], [0.58, 6.19, 31.28], [-1.56, 1.55, 30.17], [-4.16, 2.74, 30.32], [-2.0, 4.4, 30.29]], "largest_force_eV_per_A": 0.023}, "notes_on_the_results": {"warnings": ["The Fermi level has reached r²SCAN's own conduction band, whose carriers hold it back, so the barriers are less sure. The edges are read just behind the relaxed atoms.", "The joined cell has rearranged, moving an atom of S in CdS by 1.6 Å, and another search could end elsewhere.", "The crystals have begun to react or mix, and the values include that. These atoms have lost at least half of their shortest bonds to their own crystal, and are bonded to the other: 2 Cd of CdS (from S to Mo)."]}, "run_times": ["structure search with the learned potential PET-MAD and D3 (184 atoms): 391 s on 16 vCPUs (AMD EPYC).", "r²SCAN+rVV10 potentials and edges of a bulk crystal in our DFT code (2 atoms): 13 s on 16 vCPUs (Intel Xeon).", "HSE06 band edges of a bulk crystal in our DFT code (2 atoms): 7 s on 16 vCPUs (Intel Xeon).", "r²SCAN+rVV10 relaxation of a slab in our DFT code, 7 runs (88 to 184 atoms): 51 to 1,322 s each on 16 vCPUs (AMD EPYC, Intel Xeon).", "r²SCAN+rVV10 single point of a slab in our DFT code, 3 runs (184 atoms): 344 to 513 s each on 60 vCPUs (AMD EPYC, Intel Xeon).", "r²SCAN+rVV10 single point of a slab in our DFT code, 4 runs (88 to 96 atoms): 160 to 390 s each on 16 vCPUs (AMD EPYC, Intel Xeon)."]}